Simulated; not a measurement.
{"material": "Im-3m Mo(110) on Im-3 IrSb₃(110)", "family": "metals on semiconductors and insulators", "design": {"substrate": "IrSb3", "film": "Mo", "fit": 1}, "method": "One abrupt interface between two stoichiometric slabs in vacuum, at 0 K, with the film strained to the substrate. Indices are on the axes of each space group's standard setting. Each crystal was relaxed beforehand in r²SCAN+rVV10 in VASP. The learned potential PET-MAD ranked its faces and endings, and with D3 chose the arrangement, and but for magnetic metals and some other magnets set the film's thinning and inner displacements and each slab's far face, which DFT holds as they are. r²SCAN+rVV10 in our DFT code (PAW, 480 eV, dipole correction) relaxed up to 6 Å on each side of the interface, and the same atoms of each slab alone, for up to three pairs of endings. The values are those of the pair with the highest work of separation less the cost of its two cuts, which is the potential's less what the bare slabs gain in DFT. A further search with PET-MAD and D3 then tried IrSb₃(110) with further neutral cuts. Its best pair of endings was relaxed in the same way, with its next if that was within 0.5 J/m², unless the potential put them over 1.5 J/m² behind the first search's best. They're ranked against single points of the first search's leading pair on that build, whose relaxed bare film they use where they share it. In that ranking the cuts' costs are from the bare slabs' DFT energies. Any lead of under 0.4 J/m² then counts as a tie, as does one against a further pair that rests on the cost of a slab whose two faces are unlike. Band edges are those of the unstrained bulk crystals in HSE06, plus any spin–orbit shift, lined up by the atoms' potentials in each slab's middle, and followed to the interface along any field there. The spin–orbit shifts of IrSb₃ are from r²SCAN in VASP.", "check_against_measurements": {"summary": "The barriers were compared with published measurements on 249 pairs, whatever face was measured and with a pair's two barriers related by its measured gap, and were 0.45 eV off for electrons and 0.53 for holes (root mean square), with the largest misses on wide gaps. Their differences between two substrates under one metal beat predicting none, though for electrons only narrowly without the gaps of over 5 eV, but those between two metals on one substrate didn't: they were 0.44 eV off against 0.38, though 70% of those measured at 0.2 eV or more had the right sign. The works were compared with those of 62 pairs, mostly from liquid drops on ceramics or glass and then raised by 28% (the median by which the solid metals' calculated surface energies exceed their liquids' measured surface tensions), and were 0.76 J/m² too high on average, most of all on nitrides, SiC and diamond, and their differences were worse than predicting none (1.04 against 0.54 J/m²). The dipole is unchecked. Where two metals' barriers were calculated to differ by 0.65 eV or more, the measured difference was typically a third of that, so a ranking of metals is the calculation's, and may not hold in real contacts. The 25 electron barriers that were calculated at 0.6 eV or less, with 1.5 eV or more for holes, were 0.5 eV too low on average. About a fifth of the library was added after this comparison: most of its magnets, ordered alloys and semimetals, every crystal of over 24 atoms, and those with Pr, Nd or a noble gas. Eleven electron barriers with those metals, seven of them Cr's, were then 0.77 eV off, or 0.43 without Cr on BN, which was 2.2 eV too low. Three more were stopped unfinished.", "properties": {"electron barrier": {"bar": "missed, with an error in a change of substrate of 0.63 eV, against a bar of 0.40 and 1.31 for predicting no change", "least_change_taken_as_resolved": "0.65 eV"}, "hole barrier": {"bar": "missed, with an error in a change of substrate of 0.80 eV, against a bar of 0.40 and 1.71 for predicting no change", "least_change_taken_as_resolved": "0.8 eV"}}, "failed": {"a barrier's change between two metals on one substrate": "an error of 0.44 eV, against a bar of 0.40 and 0.38 for predicting no change", "work of separation": "an error in a change of 1.04 J/m², against a bar of 0.45 and 0.54 for predicting no change"}}, "known_limit": "Against measurements of liquid metals on crystals with a gap, this method's works of separation did worse than predicting no change. They are those of ideal, clean faces, and can be many times the measured ones, above all on diamond, SiC and nitrides.", "warnings": ["Nothing tests how far the two crystals would react in time, or whether this interface could be grown. Other faces, endings or oxygen contents can give very different values."], "caution": "Some of these results are doubtful; see the notes after them.", "substrate": {"formula": "IrSb3", "space_group": "Im-3", "lattice_lengths_A": [9.291, 9.291, 9.291], "face": "(110)", "cells_in_the_ending": 1, "outer_planes_before_relaxing": "Sb₂, Ir₂Sb₂ at 1.1 Å, Sb₂ at 2.1 Å", "on_the_relaxed_bare_face": "each element's outermost atom lies at a depth of 0.0 Å for Sb and 1.2 Å for Ir", "hse06_gap_eV": 0.7, "r2scan_rvv10_gap_without_spin_orbit_coupling_eV": 0.43, "spin_orbit_coupling_included": true, "bare_ionisation_energy_eV": 4.74, "bare_electron_affinity_eV": 4.04}, "film": {"formula": "Mo", "space_group": "Im-3m", "lattice_lengths_A": [3.149, 3.149, 3.149], "face": "(110)", "cells_in_the_ending": 1, "outer_planes_before_relaxing": "Mo, Mo at 2.2 Å", "note": "The lattice lengths are the unstrained crystal's, and the bare levels the strained film's.", "bare_work_function_eV": 4.77}, "fit": "9 cells of Mo(110) on 1 of IrSb₃(110), with [1-11] along [1-1-1], in 61.0 Å² and 118 atoms; the film is strained by −1.7% and −1.7% in the plane and +1.2% along its normal", "values": {"electron_barrier_eV": 0.58, "hole_barrier_eV": 0.12, "work_of_separation_J_per_m2": 2.94, "shortest_distance_across_A": 2.61, "interface_dipole_eV": 0.16}, "standard_errors": {"work_of_separation_J_per_m2": 0.02, "electron_barrier_eV": 0.08, "hole_barrier_eV": 0.08, "interface_dipole_eV": 0.01}, "definitions": {"electron_barrier_eV": "The substrate's conduction edge less the Fermi level.", "hole_barrier_eV": "The Fermi level less the substrate's valence edge.", "work_of_separation_J_per_m2": "The energy to part the interface into two relaxed slabs, with the film still strained.", "shortest_distance_across_A": "The shortest distance between an atom of the substrate and one of the film.", "interface_dipole_eV": "How far joining raises the film's levels against the substrate's, from where a common vacuum level puts them.", "standard_errors": "Rough allowances for tied endings, a field in a slab, charge in r²SCAN's bands or a semimetal's gap on the k-mesh. They aren't statistical, and leave out the method's own error."}, "search": ["the learned potential PET-MAD, with D3's dispersion, relaxed 32 placings in its first search and 32 more in its further one, and has a work of separation of 3.17 J/m² for the reported placing", "IrSb₃ ends, before relaxing and in one cell of its face, in Sb₂, Ir₂Sb₂ at 1.1 Å, Sb₂ at 2.1 Å"], "other_endings": ["in the same functional, on the earlier build, with IrSb₃ ending in Ir, Sb₃ at 1.1 Å, Sb₂ at 2.2 Å (the cut goes through a plane of Ir₂, and leaves it partly filled, with Ir), which ranks 0.27 J/m² behind: electron barrier 0.74 eV, hole barrier −0.04 eV, dipole +0.18 eV and work of separation 2.89 J/m², with a bare ionisation energy of 4.56 eV for IrSb₃ and Mo–Ir nearest across (its joined cell's furthest atom, of Sb, moved 1.54 Å; less sure, for charge in r²SCAN's own bands, a negative barrier, states deep in a bare slab's gap, a rearranged joined cell and a rearranged bare slab)", "in the potential alone with IrSb₃ ending in Sb₃, Ir₂ at 1.2 Å, Sb₃ at 2.3 Å, from a further search, which ranks 0.54 J/m² behind there; it didn't go on to DFT"], "bonding": "shortest distance across 2.61 Å (Mo–Sb, the film's atom first); contacts within 1.17 times their covalent radii and 0.7 Å of both atoms' shortest: Mo–Sb 19.7 per nm² at 2.61–3.30 Å, Mo–Ir 9.8 per nm² at 2.78–3.24 Å", "structure": {"cell_A": [[8.046, 0.0, 0.0], [-2.682, 7.586, 0.0], [0.0, 0.0, 51.2]], "symbols": "Sb Sb Sb Ir Ir Sb Sb Sb Sb Sb Sb Ir Ir Sb Sb Sb Sb Sb Sb Ir Ir Sb Sb Sb Sb Sb Sb Ir Ir Sb Sb Sb Sb Sb Sb Ir Ir Sb Sb Sb Sb Sb Sb Ir Ir Sb Sb Sb Sb Sb Sb Ir Ir Sb Sb Sb Sb Sb Sb Ir Ir Sb Sb Sb Mo Mo Mo Mo Mo Mo Mo Mo Mo Mo Mo Mo Mo Mo Mo Mo Mo Mo Mo Mo Mo Mo Mo Mo Mo Mo Mo Mo Mo Mo Mo Mo Mo Mo Mo Mo Mo Mo Mo Mo Mo Mo Mo Mo Mo Mo Mo Mo Mo Mo Mo Mo Mo Mo", "substrate_atoms": 64, "positions_from_the_learned_potential_A": [[5.39, 1.87, 6.75], [2.66, 5.6, 6.61], [0.96, 3.2, 6.6], [4.14, 0.02, 7.86], [6.72, 3.67, 7.86], [2.58, 2.03, 8.68], [4.31, 4.47, 8.68], [0.02, 5.67, 8.86], [5.41, 0.12, 10.03], [7.05, 2.45, 10.03], [-1.64, 6.85, 10.95], [4.04, 5.68, 11.03], [1.35, 1.88, 11.03], [1.68, 4.5, 11.06], [5.33, 3.67, 12.08], [3.68, 1.34, 12.08], [0.04, 5.66, 13.09], [0.04, 1.8, 13.31], [3.68, 6.95, 13.31], [6.7, 3.79, 14.31], [4.02, -0.0, 14.31], [5.33, 5.79, 15.32], [1.68, 0.64, 15.32], [5.33, 1.92, 15.54], [0.04, 3.92, 16.54], [1.68, 6.24, 16.54], [3.68, 3.09, 17.55], [1.34, 1.9, 17.6], [4.02, 5.69, 17.6], [7.05, 0.71, 17.64], [-0.04, 7.46, 18.65], [-1.68, 5.14, 18.65], [5.4, 1.87, 19.66], [2.72, 5.59, 19.87], [1.0, 3.16, 19.87], [4.02, -0.0, 20.88], [6.7, 3.79, 20.88], [2.64, 2.0, 21.89], [4.36, 4.43, 21.89], [-0.04, 5.72, 22.11], [5.4, 0.13, 23.11], [7.05, 2.45, 23.11], [-1.68, 6.88, 24.12], [4.02, 5.69, 24.17], [1.34, 1.9, 24.17], [1.68, 4.5, 24.21], [5.33, 3.67, 25.22], [3.68, 1.34, 25.22], [0.04, 5.66, 26.23], [0.04, 1.8, 26.44], [3.68, 6.95, 26.44], [6.7, 3.77, 27.48], [4.05, 0.01, 27.45], [5.31, 5.79, 28.5], [1.67, 0.63, 28.47], [5.3, 1.93, 28.75], [0.24, 3.75, 29.54], [1.94, 6.01, 29.41], [3.65, 3.07, 30.8], [1.39, 1.85, 30.83], [4.04, 5.68, 30.88], [6.98, 0.72, 31.08], [0.32, 7.38, 31.27], [-1.55, 5.05, 31.41], [4.08, 0.12, 44.6], [3.19, 1.38, 42.42], [4.08, 0.12, 40.18], [3.19, 1.38, 37.94], [4.08, 0.13, 35.68], [3.19, 1.49, 33.35], [6.77, 0.12, 44.6], [5.87, 1.38, 42.42], [6.76, 0.12, 40.18], [5.87, 1.38, 37.94], [6.75, 0.11, 35.65], [5.84, 1.4, 33.49], [1.4, 0.12, 44.6], [0.51, 1.38, 42.42], [1.4, 0.12, 40.18], [0.52, 1.38, 37.93], [1.42, 0.13, 35.69], [0.5, 1.37, 33.42], [3.19, 5.18, 44.6], [2.3, 6.44, 42.42], [3.19, 5.18, 40.18], [2.3, 6.44, 37.93], [3.18, 5.19, 35.61], [2.3, 6.42, 33.35], [5.87, 5.18, 44.6], [4.98, 6.44, 42.42], [5.87, 5.18, 40.18], [4.97, 6.44, 37.94], [5.85, 5.16, 35.73], [4.97, 6.47, 33.45], [0.51, 5.18, 44.6], [-0.38, 6.44, 42.42], [0.51, 5.18, 40.18], [-0.38, 6.44, 37.94], [0.55, 5.17, 35.72], [-0.37, 6.36, 33.62], [2.3, 2.65, 44.6], [1.4, 3.91, 42.42], [2.29, 2.65, 40.18], [1.42, 3.91, 37.93], [2.31, 2.68, 35.6], [1.41, 3.86, 33.37], [4.98, 2.65, 44.6], [4.09, 3.91, 42.42], [4.98, 2.65, 40.18], [4.07, 3.91, 37.93], [4.94, 2.64, 35.73], [4.12, 3.98, 33.35], [-0.39, 2.65, 44.6], [-1.28, 3.91, 42.42], [-0.39, 2.65, 40.18], [-1.28, 3.91, 37.95], [-0.36, 2.61, 35.74], [-1.26, 3.82, 33.69]], "relaxed_positions_A": [[5.39, 1.87, 6.75], [2.66, 5.6, 6.61], [0.96, 3.2, 6.6], [4.14, 0.02, 7.86], [6.72, 3.67, 7.86], [2.58, 2.03, 8.68], [4.31, 4.47, 8.68], [0.02, 5.67, 8.86], [5.41, 0.12, 10.03], [7.05, 2.45, 10.03], [-1.64, 6.85, 10.95], [4.04, 5.68, 11.03], [1.35, 1.88, 11.03], [1.68, 4.5, 11.06], [5.33, 3.67, 12.08], [3.68, 1.34, 12.08], [0.04, 5.66, 13.09], [0.04, 1.8, 13.31], [3.68, 6.95, 13.31], [6.7, 3.79, 14.31], [4.02, 0.0, 14.31], [5.33, 5.79, 15.32], [1.68, 0.64, 15.32], [5.33, 1.92, 15.54], [0.04, 3.92, 16.54], [1.68, 6.24, 16.54], [3.68, 3.09, 17.55], [1.34, 1.9, 17.6], [4.02, 5.69, 17.6], [7.05, 0.71, 17.64], [-0.04, 7.46, 18.65], [-1.68, 5.14, 18.65], [5.4, 1.87, 19.66], [2.72, 5.59, 19.87], [1.0, 3.16, 19.87], [4.02, 0.0, 20.88], [6.7, 3.79, 20.88], [2.64, 2.0, 21.89], [4.36, 4.43, 21.89], [-0.04, 5.72, 22.11], [5.4, 0.13, 23.11], [7.05, 2.45, 23.11], [-1.68, 6.88, 24.12], [4.02, 5.69, 24.17], [1.34, 1.9, 24.17], [1.68, 4.5, 24.21], [5.33, 3.67, 25.22], [3.68, 1.34, 25.22], [0.04, 5.66, 26.23], [0.04, 1.8, 26.44], [3.68, 6.95, 26.44], [6.71, 3.78, 27.46], [4.04, 0.01, 27.45], [5.33, 5.79, 28.5], [1.68, 0.64, 28.49], [5.31, 1.93, 28.76], [0.25, 3.78, 29.53], [1.95, 6.04, 29.45], [3.63, 3.1, 30.84], [1.37, 1.87, 30.87], [4.07, 5.7, 30.91], [6.96, 0.75, 31.1], [0.34, 7.4, 31.3], [-1.52, 5.05, 31.42], [4.07, 0.11, 44.66], [3.18, 1.37, 42.49], [4.07, 0.11, 40.24], [3.17, 1.36, 37.99], [4.06, 0.11, 35.74], [3.17, 1.47, 33.42], [6.75, 0.11, 44.66], [5.86, 1.37, 42.49], [6.75, 0.11, 40.24], [5.85, 1.37, 38.0], [6.74, 0.1, 35.73], [5.84, 1.33, 33.55], [1.39, 0.11, 44.66], [0.49, 1.37, 42.49], [1.39, 0.11, 40.24], [0.5, 1.37, 37.98], [1.41, 0.11, 35.74], [0.5, 1.38, 33.46], [3.18, 5.16, 44.66], [2.28, 6.43, 42.49], [3.17, 5.16, 40.24], [2.28, 6.43, 37.98], [3.17, 5.18, 35.69], [2.32, 6.36, 33.44], [5.86, 5.16, 44.66], [4.96, 6.43, 42.49], [5.86, 5.16, 40.24], [4.96, 6.42, 37.99], [5.84, 5.15, 35.77], [4.97, 6.47, 33.51], [0.49, 5.16, 44.66], [-0.4, 6.43, 42.49], [0.49, 5.16, 40.24], [-0.4, 6.42, 37.99], [0.52, 5.16, 35.75], [-0.4, 6.37, 33.65], [2.28, 2.64, 44.66], [1.39, 3.9, 42.49], [2.28, 2.63, 40.24], [1.4, 3.9, 37.99], [2.3, 2.66, 35.67], [1.4, 3.85, 33.44], [4.96, 2.64, 44.66], [4.07, 3.9, 42.49], [4.96, 2.63, 40.24], [4.06, 3.89, 37.98], [4.94, 2.62, 35.78], [4.14, 3.97, 33.41], [-0.4, 2.64, 44.66], [-1.29, 3.9, 42.49], [-0.4, 2.63, 40.24], [-1.29, 3.9, 38.0], [-0.38, 2.6, 35.79], [-1.29, 3.8, 33.71]], "largest_force_eV_per_A": 0.064}, "notes_on_the_results": {"warnings": ["The slab of IrSb₃ carries a field, by which its levels are put 0.17 eV lower at the interface than in its middle. The values are less sure for that.", "Another arrangement ties with the reported one, so its values could have come first.", "The comparison with measurements was made on an earlier build than this pair's runs, and wasn't repeated on theirs."]}, "run_times": ["structure search with the learned potential PET-MAD and D3 (118 atoms): 181 s on 16 vCPUs (Intel Xeon).", "r²SCAN+rVV10 potentials and edges of a bulk crystal in our DFT code (16 atoms): 8 s on 16 vCPUs (AMD EPYC).", "HSE06 band edges of a bulk crystal in our DFT code (16 atoms): 13 s on 16 vCPUs (AMD EPYC).", "r²SCAN+rVV10 relaxation of a slab in our DFT code, 3 runs (54 to 118 atoms): 89 to 500 s each on 16 vCPUs (AMD EPYC, Intel Xeon).", "r²SCAN+rVV10 single point of a slab in our DFT code, 3 runs (54 to 118 atoms): 62 to 589 s each on 16 vCPUs (Intel Xeon).", "structure search with the learned potential PET-MAD and D3 (118 atoms): 181 s on 16 vCPUs (AMD EPYC).", "r²SCAN+rVV10 single point of a slab in our DFT code, 2 runs (118 atoms): 277 to 283 s each on 32 vCPUs (Intel Xeon).", "r²SCAN+rVV10 single point of a slab in our DFT code, 3 runs (54 to 64 atoms): 66 to 262 s each on 16 vCPUs (AMD EPYC, Intel Xeon).", "potentials and band edges of a bulk crystal in our DFT code, in r²SCAN+rVV10 (16 atoms): 7 s on 16 vCPUs (Intel Xeon).", "r²SCAN+rVV10 relaxation of a slab in our DFT code (118 atoms): 198 s on 16 vCPUs (AMD EPYC).", "r²SCAN+rVV10 relaxation of a slab in our DFT code (64 atoms): 420 s on 8 vCPUs (Intel Xeon).", "energies of bare slabs, with their faces cut and relaxed, in the learned potential PET-MAD with D3 (64 atoms): 29 s on 4 vCPUs (AMD EPYC).", "HSE06 band edges of IrSb₃, at listed points and over the zone, in our DFT code (16 atoms): 13 s on 16 vCPUs (AMD EPYC)."]}